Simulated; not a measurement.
{"formula": "Ta5Cu4Ge4", "space_group": "I4/m", "property": "plasma frequency and Fermi velocity", "method": {"name": "r²SCAN", "program": "The DFT code and BoltzTraP2 26.3.1", "known_error": "In our tests on 28 metals, its plasma frequencies missed the measured ones by 13% in the median and were mostly too high, most of all in the magnets Fe and FeSn, at 1.7 and 2.6 times the measured."}, "notes": ["BoltzTraP2 interpolated the bands from 404 irreducible k-points. The sums over the Fermi surface are at 300 K, without spin–orbit coupling. The plasma frequency is Drude's, unscreened. All electrons are taken to have one mean free path λ, which isn't calculated. Correlations that make electrons heavier are left out."], "structure": {"cell": {"a": 10.25, "c": 3.664}, "sites": [["Ta", "2a", 0, 0, 0], ["Ta", "8h", 0.3052, 0.3726, 0], ["Cu", "8h", 0.1015, 0.5803, 0], ["Ge", "8h", 0.061, 0.2527, 0]], "relaxed_in": "r²SCAN", "starting_structure": "a guess, made by putting other elements into another crystal's structure, and relaxing or resizing it with learned potentials"}, "values": {"plasma_frequency_eV": 2.65, "rms_fermi_velocity_1e5_m_per_s": 3.94, "resistivity_times_mean_free_path_1e-16_ohm_m2": 28.5, "lowest_plasma_frequency_eV": 2.33, "highest_plasma_frequency_eV": 3.21, "resistivity_times_mean_free_path_along_best_axis_1e-16_ohm_m2": 20.3, "resistivity_times_mean_free_path_along_worst_axis_1e-16_ohm_m2": 35.7}, "ground_state": {"method": "r²SCAN", "program": "dft", "energy_above_hull_meV_per_atom": 0, "magnetic_order": "none"}, "notes_on_the_results": {"notes": ["The plasma frequency is 2.33 eV in the ab plane and 3.21 along c, with a root mean square of 2.65. On their own k-mesh, these sums have 0.26 states per eV and atom at the Fermi level.", "The resistivity times λ is 35.7 × 10⁻¹⁶ Ω m² in the ab plane and 20.3 along c, with a harmonic mean of 28.5."]}, "run_times": {"this_property": ["r²SCAN single point with band energies, 5 runs (13 atoms, 324 k-points): from 12 s (bands at 56 k-points) to 34 s (bands at 404 k-points) on 16 vCPUs (AMD EPYC), summing to 1.8 min.", "BoltzTraP2, band interpolation and Boltzmann transport, 3 runs (13 atoms): from 2 s (4 bands, 56 irreducible k-points) to 3 s (5 bands, 404 irreducible k-points) on 4 vCPUs (Intel Xeon), summing to 7 s.", "Together these used 29 vCPU-minutes."]}}